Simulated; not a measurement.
{"material": "Pna2₁ CdP₂(100) on Fd-3m Ge(110)", "family": "junctions of semiconductors and insulators", "design": {"substrate": "Ge", "film": "CdP2", "fit": 1}, "method": "One abrupt interface between two stoichiometric slabs in vacuum, at 0 K, with the film strained to the substrate. Indices are on the axes of each space group's standard setting. Each crystal was relaxed beforehand in r²SCAN+rVV10 in VASP. The learned potential PET-MAD ranked its faces and endings, and with D3 chose the arrangement, and but for magnetic metals and some other magnets set the film's thinning and inner displacements and each slab's far face, which DFT holds as they are. r²SCAN+rVV10 in our DFT code (PAW, 480 eV, dipole correction) relaxed up to 6 Å on each side of the interface, and the same atoms of each slab alone, for up to three pairs of endings. The values are those of the pair with the highest work of separation less the cost of its two cuts, which is the potential's less what the bare slabs gain in DFT. Band edges are those of the unstrained bulk crystals in HSE06, plus any spin–orbit shift from r²SCAN in VASP, lined up by the atoms' potentials in each slab's middle, and followed to the interface along any field there.", "check_against_measurements": {"summary": "The valence offsets were compared with published measurements on 103 pairs, whatever face was measured, and the conduction offsets on 40, many of them derived from measured gaps. They were 0.91 and 0.93 eV off (root mean square). Half of the valence offsets were within 0.38 eV, but 19 missed by over 1 eV, and the worst by 3.9 eV. Sorted afterwards, those with a face that is said to be made neutral by a partly filled plane, or with a warning of a field, did no better than predicting no change, and those with a gap of over 6 eV were about 1.2 eV off. The work and the dipole are unchecked. About a fifth of the library was added after this comparison: most of its magnets, ordered alloys and semimetals, every crystal of over 24 atoms, and those with Pr, Nd or a noble gas.", "properties": {"valence offset": {"bar": "missed, with a mean error in a change of 0.92 eV, against a bar of 0.35 and 1.76 for predicting no change", "least_change_taken_as_resolved": "0.95 eV"}, "conduction offset": {"bar": "missed, with a mean error in a change of 0.70 eV, against a bar of 0.35 and 1.42 for predicting no change", "least_change_taken_as_resolved": "0.95 eV"}}}, "known_limit": "Our DFT code often warns that a k-mesh, which is shifted off Γ, lacks the crystal's symmetry. For 107 bulk crystals with that warning, the HSE06 gaps were within 0.1 eV of VASP's. Its effect on the slabs is untested.", "warnings": ["Nothing tests how far the two crystals would react in time, or whether this interface could be grown. Other faces, endings or oxygen contents can give very different values."], "caution": "Some of these results are doubtful; see the notes after them.", "substrate": {"formula": "Ge", "space_group": "Fd-3m", "lattice_lengths_A": [5.658, 5.658, 5.658], "face": "(110)", "cells_in_the_ending": 1, "outer_planes_before_relaxing": "Ge₂, Ge₂ at 2.0 Å", "hse06_gap_eV": 0.67, "r2scan_rvv10_gap_without_spin_orbit_coupling_eV": 0.44, "spin_orbit_coupling_included": true, "bare_ionisation_energy_eV": 4.76, "bare_electron_affinity_eV": 4.09}, "film": {"formula": "CdP2", "space_group": "Pna2_1", "lattice_lengths_A": [9.919, 5.402, 5.17], "face": "(100)", "cells_in_the_ending": 1, "outer_planes_before_relaxing": "Cd, P at 0.3 Å, P₂ at 1.5 Å, P at 2.7 Å", "on_the_relaxed_bare_face": "each element's outermost atom lies at a depth of 0.0 Å for P and 0.4 Å for Cd", "note": "The lattice lengths are the unstrained crystal's, and the bare levels the strained film's.", "hse06_gap_eV": 2.12, "r2scan_rvv10_gap_without_spin_orbit_coupling_eV": 1.6, "spin_orbit_coupling_included": true, "bare_ionisation_energy_eV": 5.19, "bare_electron_affinity_eV": 3.07}, "fit": "3 cells of CdP₂(100) on 4 of Ge(110), with [010] along [001], in 90.5 Å² and 168 atoms; the film is strained by +4.7% and +3.2% in the plane and −3.6% along its normal", "values": {"valence_offset_eV": -1.17, "conduction_offset_eV": 0.28, "work_of_separation_J_per_m2": 1.12, "shortest_distance_across_A": 2.42, "interface_dipole_eV": -0.74, "alignment": "straddling (type I), with the lower conduction edge in Ge and the higher valence edge in Ge"}, "standard_errors": {}, "definitions": {"valence_offset_eV": "The film's valence edge less the substrate's.", "conduction_offset_eV": "The film's conduction edge less the substrate's.", "work_of_separation_J_per_m2": "The energy to part the interface into two relaxed slabs, with the film still strained.", "shortest_distance_across_A": "The shortest distance between an atom of the substrate and one of the film.", "interface_dipole_eV": "How far joining raises the film's levels against the substrate's, from where a common vacuum level puts them."}, "search": ["the learned potential PET-MAD, with D3's dispersion, relaxed 32 placings, and has a work of separation of 1.24 J/m² for this one", "Ge ends, before relaxing and in one cell of its face, in Ge₂, Ge₂ at 2.0 Å", "CdP₂ ends, before relaxing and in one cell of its face, in Cd, P at 0.3 Å, P₂ at 1.5 Å, P at 2.7 Å", "the far face of Ge, away from the interface, is capped with hydrogen, which the count of atoms includes"], "other_endings": [], "bonding": "shortest distance across 2.42 Å (P–Ge, the film's atom first); contacts within 1.17 times their covalent radii and 0.7 Å of both atoms' shortest: P–Ge 3.3 per nm² at 2.42–2.49 Å, Cd–Ge 3.3 per nm² at 2.53–2.60 Å", "structure": {"cell_A": [[0.0, 5.658, 0.0], [-16.003, 0.0, 0.0], [0.0, 0.0, 53.76]], "symbols": "Ge Ge Ge Ge Ge Ge Ge Ge Ge Ge Ge Ge Ge Ge Ge Ge Ge Ge Ge Ge Ge Ge H H Ge Ge Ge Ge Ge Ge Ge Ge Ge Ge Ge Ge Ge Ge Ge Ge Ge Ge Ge Ge Ge Ge H H Ge Ge Ge Ge Ge Ge Ge Ge Ge Ge Ge Ge Ge Ge Ge Ge Ge Ge Ge Ge Ge Ge H H Ge Ge Ge Ge Ge Ge Ge Ge Ge Ge Ge Ge Ge Ge Ge Ge Ge Ge Ge Ge Ge Ge H H Cd P P P P Cd Cd P P P P Cd Cd P P P P Cd Cd P P P P Cd Cd P P P P Cd Cd P P P P Cd Cd P P P P Cd Cd P P P P Cd Cd P P P P Cd Cd P P P P Cd Cd P P P P Cd Cd P P P P Cd", "substrate_atoms": 96, "positions_from_the_learned_potential_A": [[-10.0, 4.23, 8.02], [-12.0, 2.85, 8.02], [-12.0, 1.42, 9.99], [-10.0, 0.0, 9.99], [-10.0, 4.25, 12.0], [-12.0, 2.83, 12.0], [-12.0, 1.41, 14.0], [-10.0, 5.66, 14.0], [-10.0, 4.24, 16.0], [-12.0, 2.83, 16.0], [-12.0, 1.41, 18.0], [-10.0, 0.0, 18.0], [-10.0, 4.24, 20.0], [-12.0, 2.83, 20.0], [-12.0, 1.41, 22.0], [-10.0, 5.66, 22.0], [-10.01, 4.24, 24.03], [-11.99, 2.78, 24.05], [-12.1, 1.33, 26.07], [-10.06, 5.59, 26.11], [-10.17, 4.22, 28.15], [-12.31, 2.88, 27.99], [-10.0, 5.14, 6.78], [-11.99, 1.94, 6.78], [-6.0, 4.23, 8.02], [-8.0, 2.85, 8.02], [-8.0, 1.42, 9.99], [-6.0, 0.0, 9.99], [-6.0, 4.25, 12.0], [-8.0, 2.83, 12.0], [-8.0, 1.41, 14.0], [-6.0, 5.66, 14.0], [-6.0, 4.24, 16.0], [-8.0, 2.83, 16.0], [-8.0, 1.41, 18.0], [-6.0, 0.0, 18.0], [-6.0, 4.24, 20.0], [-8.0, 2.83, 20.0], [-8.0, 1.41, 22.0], [-6.0, 5.66, 22.0], [-6.02, 4.26, 24.02], [-8.01, 2.79, 24.09], [-8.02, 1.36, 26.17], [-5.94, 5.65, 26.06], [-5.9, 4.29, 28.08], [-8.02, 2.97, 28.11], [-6.0, 5.14, 6.78], [-7.99, 1.94, 6.78], [-2.0, 4.23, 8.02], [-4.0, 2.85, 8.02], [-4.0, 1.42, 9.99], [-2.0, 0.0, 9.99], [-2.0, 4.25, 12.0], [-4.0, 2.83, 12.0], [-4.0, 1.41, 14.0], [-2.0, 5.66, 14.0], [-2.0, 4.24, 16.0], [-4.0, 2.83, 16.0], [-4.0, 1.41, 18.0], [-2.0, 0.0, 18.0], [-2.0, 4.24, 20.0], [-4.0, 2.83, 20.0], [-4.0, 1.41, 22.0], [-2.0, 5.66, 22.0], [-2.02, 4.22, 23.94], [-4.03, 2.82, 24.04], [-3.93, 1.45, 26.11], [-1.95, 0.06, 25.83], [-1.74, 4.39, 27.81], [-3.74, 3.02, 28.1], [-2.0, 5.14, 6.78], [-3.99, 1.94, 6.78], [-14.0, 4.23, 8.02], [-16.0, 2.85, 8.02], [-16.0, 1.42, 9.99], [-14.0, 0.0, 9.99], [-14.0, 4.25, 12.0], [-16.0, 2.83, 12.0], [0.0, 1.41, 14.0], [-14.0, 5.66, 14.0], [-14.0, 4.24, 16.0], [0.0, 2.83, 16.0], [0.0, 1.41, 18.0], [-14.0, 0.0, 18.0], [-14.0, 4.24, 20.0], [0.0, 2.83, 20.0], [0.0, 1.41, 22.0], [-14.0, 5.66, 22.0], [-13.97, 4.23, 23.97], [-15.99, 2.87, 23.93], [-15.96, 1.44, 25.86], [-14.08, 5.56, 26.0], [-14.2, 4.44, 28.19], [-15.97, 2.72, 27.92], [-14.0, 5.14, 6.78], [-15.99, 1.94, 6.78], [-3.5, 3.09, 46.62], [-5.2, 4.97, 46.98], [-4.1, 0.75, 45.77], [-1.34, 4.04, 45.56], [-2.41, 5.62, 44.51], [-0.63, 1.82, 44.24], [-3.28, 4.66, 42.33], [-5.07, 2.76, 42.05], [-4.08, 1.16, 40.98], [-1.41, 3.63, 40.83], [-2.41, 2.02, 39.76], [-0.62, 0.13, 39.48], [-3.28, 2.97, 37.55], [-5.07, 4.86, 37.27], [-4.08, 0.8, 36.2], [-1.41, 3.99, 36.05], [-2.41, 5.6, 34.97], [-0.62, 1.83, 34.7], [-3.17, 4.68, 32.74], [-5.04, 2.83, 32.61], [-4.07, 1.22, 31.53], [-1.43, 3.71, 31.1], [-2.63, 2.08, 30.12], [-0.58, 0.41, 29.5], [-8.83, 3.09, 46.62], [-10.54, 4.97, 46.98], [-9.43, 0.75, 45.77], [-6.68, 4.04, 45.56], [-7.74, 5.62, 44.51], [-5.96, 1.82, 44.24], [-8.62, 4.66, 42.33], [-10.41, 2.76, 42.05], [-9.42, 1.16, 40.98], [-6.74, 3.63, 40.83], [-7.74, 2.02, 39.76], [-5.95, 0.13, 39.48], [-8.62, 2.97, 37.55], [-10.41, 4.86, 37.27], [-9.41, 0.8, 36.2], [-6.74, 3.99, 36.05], [-7.75, 5.6, 34.97], [-5.95, 1.83, 34.7], [-8.63, 4.69, 32.83], [-10.35, 2.8, 32.59], [-9.31, 1.24, 31.52], [-6.72, 3.66, 31.44], [-7.64, 2.04, 30.31], [-5.88, 0.15, 30.11], [-14.17, 3.09, 46.62], [-15.87, 4.97, 46.98], [-14.77, 0.75, 45.77], [-12.01, 4.04, 45.56], [-13.08, 5.62, 44.51], [-11.3, 1.82, 44.24], [-13.95, 4.66, 42.33], [-15.74, 2.76, 42.05], [-14.75, 1.16, 40.98], [-12.08, 3.63, 40.83], [-13.08, 2.02, 39.76], [-11.29, 0.13, 39.48], [-13.95, 2.97, 37.55], [-15.74, 4.86, 37.27], [-14.74, 0.8, 36.2], [-12.08, 3.99, 36.05], [-13.08, 5.6, 34.97], [-11.29, 1.83, 34.7], [-14.07, 4.7, 32.72], [-15.84, 2.73, 32.34], [-14.75, 1.19, 31.2], [-12.07, 3.57, 31.43], [-12.78, 1.9, 30.23], [-11.06, 5.62, 30.13]], "relaxed_positions_A": [[-10.0, 4.23, 8.02], [-12.0, 2.85, 8.02], [-12.0, 1.42, 9.99], [-10.0, 0.0, 9.99], [-10.0, 4.25, 12.0], [-12.0, 2.83, 12.0], [-12.0, 1.41, 14.0], [-10.0, 5.66, 14.0], [-10.0, 4.24, 16.0], [-12.0, 2.83, 16.0], [-12.0, 1.41, 18.0], [-10.0, 0.0, 18.0], [-10.0, 4.24, 20.0], [-12.0, 2.83, 20.0], [-12.0, 1.41, 22.0], [-10.0, 5.66, 22.0], [-9.99, 4.25, 24.03], [-11.98, 2.79, 24.04], [-12.06, 1.35, 26.07], [-10.04, 5.6, 26.08], [-10.11, 4.24, 28.14], [-12.24, 2.91, 27.97], [-10.0, 5.14, 6.78], [-11.99, 1.94, 6.78], [-6.0, 4.23, 8.02], [-8.0, 2.85, 8.02], [-8.0, 1.42, 9.99], [-6.0, 0.0, 9.99], [-6.0, 4.25, 12.0], [-8.0, 2.83, 12.0], [-8.0, 1.41, 14.0], [-6.0, 5.66, 14.0], [-6.0, 4.24, 16.0], [-8.0, 2.83, 16.0], [-8.0, 1.41, 18.0], [-6.0, 0.0, 18.0], [-6.0, 4.24, 20.0], [-8.0, 2.83, 20.0], [-8.0, 1.41, 22.0], [-6.0, 5.66, 22.0], [-6.02, 4.27, 24.01], [-8.0, 2.8, 24.08], [-8.01, 1.38, 26.17], [-5.95, 5.67, 26.03], [-5.86, 4.33, 28.06], [-7.98, 2.98, 28.11], [-6.0, 5.14, 6.78], [-7.99, 1.94, 6.78], [-2.0, 4.23, 8.02], [-4.0, 2.85, 8.02], [-4.0, 1.42, 9.99], [-2.0, 0.0, 9.99], [-2.0, 4.25, 12.0], [-4.0, 2.83, 12.0], [-4.0, 1.41, 14.0], [-2.0, 5.66, 14.0], [-2.0, 4.24, 16.0], [-4.0, 2.83, 16.0], [-4.0, 1.41, 18.0], [-2.0, 0.0, 18.0], [-2.0, 4.24, 20.0], [-4.0, 2.83, 20.0], [-4.0, 1.41, 22.0], [-2.0, 5.66, 22.0], [-2.02, 4.23, 23.93], [-4.03, 2.84, 24.02], [-3.96, 1.49, 26.09], [-2.0, 0.1, 25.79], [-1.79, 4.51, 27.82], [-3.72, 3.03, 28.08], [-2.0, 5.14, 6.78], [-3.99, 1.94, 6.78], [-14.0, 4.23, 8.02], [-16.0, 2.85, 8.02], [-16.0, 1.42, 9.99], [-14.0, 0.0, 9.99], [-14.0, 4.25, 12.0], [-16.0, 2.83, 12.0], [0.0, 1.41, 14.0], [-14.0, 5.66, 14.0], [-14.0, 4.24, 16.0], [0.0, 2.83, 16.0], [0.0, 1.41, 18.0], [-14.0, 0.0, 18.0], [-14.0, 4.24, 20.0], [0.0, 2.83, 20.0], [0.0, 1.41, 22.0], [-14.0, 5.66, 22.0], [-13.96, 4.22, 23.97], [-15.98, 2.89, 23.93], [-15.96, 1.39, 25.86], [-14.04, 5.57, 25.98], [-14.05, 4.55, 28.28], [-15.85, 3.11, 27.53], [-14.0, 5.14, 6.78], [-15.99, 1.94, 6.78], [-3.55, 3.11, 46.66], [-5.26, 4.99, 47.03], [-4.15, 0.77, 45.81], [-1.4, 4.06, 45.61], [-2.46, 5.64, 44.56], [-0.68, 1.84, 44.29], [-3.34, 4.68, 42.37], [-5.13, 2.78, 42.1], [-4.14, 1.18, 41.02], [-1.47, 3.65, 40.88], [-2.46, 2.04, 39.8], [-0.67, 0.15, 39.53], [-3.34, 2.99, 37.6], [-5.13, 4.88, 37.32], [-4.13, 0.82, 36.24], [-1.47, 4.01, 36.1], [-2.47, 5.62, 35.02], [-0.68, 1.85, 34.75], [-3.27, 4.69, 32.8], [-5.11, 2.84, 32.63], [-4.1, 1.25, 31.55], [-1.49, 3.72, 31.21], [-2.65, 2.13, 30.14], [-0.74, 0.28, 29.71], [-8.89, 3.11, 46.66], [-10.59, 4.99, 47.03], [-9.49, 0.77, 45.81], [-6.73, 4.06, 45.61], [-7.8, 5.64, 44.56], [-6.02, 1.84, 44.29], [-8.67, 4.68, 42.37], [-10.46, 2.78, 42.1], [-9.47, 1.18, 41.02], [-6.8, 3.65, 40.88], [-7.8, 2.04, 39.8], [-6.01, 0.15, 39.53], [-8.67, 2.99, 37.6], [-10.46, 4.88, 37.32], [-9.47, 0.82, 36.24], [-6.8, 4.01, 36.1], [-7.8, 5.62, 35.02], [-6.01, 1.85, 34.75], [-8.66, 4.67, 32.86], [-10.42, 2.81, 32.61], [-9.32, 1.26, 31.57], [-6.75, 3.7, 31.43], [-7.66, 2.05, 30.33], [-5.89, 0.19, 30.1], [-14.22, 3.11, 46.66], [-15.93, 4.99, 47.03], [-14.82, 0.77, 45.81], [-12.07, 4.06, 45.61], [-13.13, 5.64, 44.56], [-11.35, 1.84, 44.29], [-14.01, 4.68, 42.37], [-15.8, 2.78, 42.1], [-14.81, 1.18, 41.02], [-12.13, 3.65, 40.88], [-13.13, 2.04, 39.8], [-11.34, 0.15, 39.53], [-14.01, 2.99, 37.6], [-15.8, 4.88, 37.32], [-14.8, 0.82, 36.24], [-12.13, 4.01, 36.1], [-13.14, 5.62, 35.02], [-11.34, 1.85, 34.75], [-14.06, 4.72, 32.71], [-15.85, 2.75, 32.37], [-14.79, 1.23, 31.15], [-12.09, 3.6, 31.38], [-12.77, 1.91, 30.19], [-11.0, 5.65, 30.11]], "largest_force_eV_per_A": 0.02}, "notes_on_the_results": {"warnings": ["Alone, the slab of Ge has states deep in its gap, as a face that isn't fully reconstructed does. Its bare levels, the dipole and the work may therefore be far from a real surface's, and so may the line-up where the crystals hardly bond."]}, "run_times": ["structure search with the learned potential PET-MAD and D3 (168 atoms): 315 s on 16 vCPUs (AMD EPYC).", "r²SCAN+rVV10 potentials and edges of a bulk crystal in our DFT code, 2 runs (2 to 12 atoms): 3 to 7 s each on 16 vCPUs (AMD EPYC).", "HSE06 band edges of a bulk crystal in our DFT code, 2 runs (2 to 12 atoms): 4 to 13 s each on 16 vCPUs (AMD EPYC).", "r²SCAN+rVV10 relaxation of a slab in our DFT code, 3 runs (72 to 168 atoms): 81 to 1,416 s each on 16 vCPUs (AMD EPYC, Intel Xeon).", "r²SCAN+rVV10 single point of a slab in our DFT code, 3 runs (72 to 168 atoms): 61 to 257 s each on 16 vCPUs (AMD EPYC, Intel Xeon)."]}